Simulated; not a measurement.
{"formula": "KScUSe5", "space_group": "Cmcm", "property": "orbital make-up of the electronic states", "method": {"name": "r²SCAN+rVV10, with Löwdin's projections of the states", "program": "our DFT code", "known_error": "In our tests on 61 crystals, our DFT code and VASP agreed within 0.05 eV on a centre and 1 point on a share nine times in ten, but another choice of orbitals often changes a share by 10 to 60% of itself, and typically moves a centre by 0.1 eV, or by 0.3 for an early metal's d and 0.7 for a metal's p."}, "notes": ["Our DFT code projects the states on free atoms' orbitals, made orthogonal by Löwdin's method, and our own script averages over energy, so counts and shares are approximate.", "A shell's centre is the mean energy of the middle 80% of its filled states, over all its element's atoms, and its marks are the means around their 10% and 90% points. Its count includes its share of the bonds, so a formally empty shell has one too.", "Energies are from the valence-band top, and states are counted down to −12 eV, or −17 for K 3p, Sc 3d, U 6d and Se 4p. A shell may have gaps between its marks, so its centre is a mean and needn't be a level. Weight in a distant band can pull a mark far out, and the centre too.", "In reality the 5f states of U are much changed by spin–orbit coupling and by correlation, which are left out, so their figures are only a rough guide.", "The shares of the highest filled and the lowest empty state are means over any states that are degenerate with them. Those within 0.3 eV can differ, since a flatter band nearby can outweigh that state.", "The rest of the states lies in shells that aren't named, such as most elements' outer s, or in no orbital, as between the atoms. Most metals' empty p shells aren't projected on, so their neighbours' counts and shares take in part of that weight.", "The d shells of Sc and U are wide enough to take in part of the neighbours' states, so their weight in the filled states can be too high.", "These states are calculated without spin–orbit coupling, which would split Se 4p.", "The remaining notes are on the crystal's structure and ground state.", "A partly filled 5f shell has several states in r²SCAN, and a calculation can end in one that is up to 0.1 eV per atom above the lowest, with another gap and another ranking of the magnetic orders.", "The ground state's moments on uranium are the spins alone, without the orbital moments that spin–orbit coupling brings. The real moments on uranium, and their order, may be quite different, or they may vanish.", "r²SCAN puts the filled 5f levels of uranium too high and the empty ones too low, so the real gap may be much wider than r²SCAN's.", "r²SCAN+rVV10 can choose the wrong magnetic order, or give one to a crystal that really has none."], "caution": "The crystal's structure or ground state is in some doubt; see the notes after the results.", "structure": {"cell": {"a": 3.975, "b": 20.225, "c": 10.531}, "sites": [["K", "4c", 0, 0.1517, 0.25], ["Sc", "4a", 0, 0, 0], ["U", "4c", 0, 0.3727, 0.25], ["Se", "4c", 0, 0.9762, 0.25], ["Se", "8f", 0, 0.2165, 0.6373], ["Se", "8f", 0, 0.4091, 0.5209]], "relaxed_in": "r²SCAN+rVV10", "starting_structure": "a guess, made by putting other elements into another crystal's structure, and relaxing or resizing it with learned potentials"}, "values": {"filled_shells": {"K 3p": {"electrons_per_atom": 6.0, "centre_eV": -13.93, "lower_mark_eV": -14.0, "upper_mark_eV": -13.8}, "Sc 3d": {"electrons_per_atom": 1.6, "centre_eV": null, "lower_mark_eV": null, "upper_mark_eV": -1.3}, "U 6d": {"electrons_per_atom": 2.5, "centre_eV": null, "lower_mark_eV": null, "upper_mark_eV": -1.6}, "U 5f": {"electrons_per_atom": 2.9, "centre_eV": -0.74, "lower_mark_eV": -2.5, "upper_mark_eV": -0.1}, "Se 4p": {"electrons_per_atom": 4.5, "centre_eV": -2.66, "lower_mark_eV": -4.6, "upper_mark_eV": -1.2}}, "shares_within_0.3_eV_of_the_valence_band_top_percent": {"U 5f": 85, "Se 4p": 11, "U 6d": 2, "Sc 3d": 1, "the rest": 1}, "shares_within_0.3_eV_of_the_conduction_band_bottom_percent": {"U 5f": 81, "Se 4p": 11, "Sc 3d": 3, "U 6d": 3, "the rest": 2}, "shares_of_the_highest_filled_state_percent": {"U 5f": 86, "Se 4p": 13, "the rest": 1}, "shares_of_the_lowest_empty_state_percent": {"U 5f": 73, "Se 4p": 11, "Sc 3d": 8, "U 6d": 5, "the rest": 3}}, "ground_state": {"method": "r²SCAN+rVV10", "program": "our DFT code", "energy_above_hull_meV_per_atom": 0, "magnetic_order": "antiferromagnetic"}, "notes_on_the_results": {"notes": ["Part of Sc 3d lies far down, among the s bands, which pull its lower mark down to −8.4 eV, and can pull its centre too, which comes out at −2.61 eV, so neither is given as a value.", "Part of U 6d lies far down, among the s bands, which pull its lower mark down to −12.9 eV, and can pull its centre too, which comes out at −4.43 eV, so neither is given as a value.", "The highest energy at which K 3p holds most of the states is −13.81 eV, and the next band begins 0.60 eV above that.", "The remaining notes are on the crystal's structure and ground state.", "The ground state's band edges weren't searched for again with spin–orbit coupling, so its gap with that may be too wide."]}, "run_times": {"this_property": ["Our DFT code, r²SCAN+rVV10 single point with density of states, with its SCF unconverged (32 atoms, 8×8×8 k-mesh, 14×14×14 k-mesh for the density of states, spin-polarised): 2.4 h on 32 vCPUs (Intel Xeon).", "Our DFT code, r²SCAN+rVV10 single point with density of states, out of memory (32 atoms, 8×8×8 k-mesh, 14×14×14 k-mesh for the density of states, spin-polarised): 4 s on 32 vCPUs (Intel Xeon).", "Our DFT code, r²SCAN+rVV10 single point with density of states (32 atoms, 8×8×8 k-mesh, 14×14×14 k-mesh for the density of states, spin-polarised): 4.8 h on 32 vCPUs (Intel Xeon).", "Together these used 230 vCPU-hours."]}}